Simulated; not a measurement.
{"property": "local vibrational modes of a defect", "host": "monoclinic HfO₂", "formula": "HfO2", "defect": "Ba on a site of Hf paired with C on a site of O", "symbol": "Ba_Hf–C_O", "charge": "+2", "space_group_of_the_host": "P2_1/c", "series": ["Local modes of C on a site of O paired with another defect, in monoclinic HfO₂", "Local modes of Ba_Hf–C_O in monoclinic HfO₂, by charge", "Local modes of Ba_Hf–C_O(+2) across hosts"], "method": "Every value is calculated by DFT, and not measured, in the plane-wave PAW program VASP 6.6.1, and is in the meta-GGA r²SCAN unless it's under another method's name. The cell has 96 sites, on the lattice of r²SCAN in our DFT code, with one mean-value k-point, a cutoff of 500 eV and the PAW files Ba_sv_GW, C_GW_new, Hf_sv_GW and O_GW_new. Its charge has a uniform background, and its forces no correction for that. Each run began with a rough one in PBEsol, from neutral atoms, whose mismatch in charge can set off a BRMIX warning there. The form and spin that it starts from were the lowest at this charge in HSE06, in a search of many sites, shapes and spins in our DFT code, on an earlier build, in which this charge is stable for some Fermi levels. That leaves out states whose carrier spreads into the host's bands. Such a search misses a lower form in about 4% of cases. r²SCAN relaxed that start, and moved the light atom (C#1) by ±0.02 Å along three axes. The other force constants began as the perfect supercell's in r²SCAN, with guessed springs for new bonds. Those that a local mode needs were then calculated, by further moves along it, until at least 95% of it lay along calculated moves. That analysis is by our own code. To compare methods, the screened hybrid HSE06 and the GGAs PBEsol and RPBE were each set to relax the defect in that cell, and to move it there along the highest of those modes, up to three (only the highest of a degenerate set), allowing for a small change in their shape. All keep that one lattice. Each method's own would change its values. There is no dispersion term, spin–orbit coupling, temperature or zero-point expansion of the lattice.", "lab_check": "For modes of heavier atoms, r²SCAN passed a check against 45 measured lines in semiconductors, with none in an oxide. It found no mode for one. Its harmonic values of the rest were 2.0% off on average and 9% at worst, and its changes between defects in one host were 8% off, with the right sign in 269 of the 270 that were over 3%. HSE06 was about 2% off, and PBEsol and RPBE 3 to 4% too low. Over both H and heavier atoms, 45 isotope shifts were 4.6% off. Most of the measured lines were read in abstracts, reviews and tables, and no mode in a gap of the host's bands was among them.", "known_error": "In 95 defects in oxides, nitrides and other crystals with wide gaps, a cell of about twice this size changed local modes by 0.5% on average and 2.6% at most, but for one that relaxed otherwise. A 2×2×2 k-mesh changed those of about 120 defects by 0.2% on average and 3% at most. Harder PAW files at 950 eV changed 115 defects' modes by 0.5% on average and 7% at most. Moving every atom changed three defects' by at most 0.2%. A mode near a band's edge can count as local in one cell and not in another, and one can be missed if it's weakly localised, above all in a gap, or if it lies mostly on a displaced neighbour. Under 1,000 cm⁻¹ HSE06's values, which come from its forces, are now and then rough. ", "definitions": "A local mode here lies outside the perfect crystal's phonon bands (over 1% above their top, or in a gap and 2.5% clear of them), and has at least 30% of its kinetic energy on the light atoms and their neighbours. The defect's other atoms may have modes of their own, which are given apart, and only where they were calculated and lie over 2% above the bands. The point group is that of the atoms within about 3 Å of the defect, to 0.05 Å. Modes that it makes degenerate are given as one, at their mean, since the cell's shape and its k-points can split them, and can lower the point group too. Wavenumbers are harmonic unless they're called anharmonic, and are for each element's commonest isotope. Whether a mode shows in infrared absorption or Raman scattering isn't calculated. A light atom's force constants and own wavenumbers are with every other atom held, along its three principal axes, and aren't lines of a spectrum. Its quartiles are those of the wavenumbers among which its kinetic energy along that axis is shared once all atoms move. Inside the host's bands these are rough, since they rest mostly on the perfect crystal's force constants, and are no sharp lines. A small v is a vacancy.", "notes": ["In the search r²SCAN preferred a somewhat different structure, so in r²SCAN this one may be metastable."], "structure_in_r²SCAN": {"shape": "One C lies between the sites, with 2 O at 1.29 to 1.33 Å and 2 Hf at 2.39 to 2.65 Å. One Ba lies 0.59 Å from a 7-fold site of Hf, with 8 O at 2.34 to 3.16 Å. A 3-fold site of O is empty, 2.13 Å from the C and 1.52 Å from the Ba. Those two atoms are 3.17 Å apart.", "point_group": "C1", "atoms_Å": {"C#1": "0.000 0.000 0.000", "O#2": "-0.203 0.834 0.969", "O#3": "-0.595 -1.159 0.268", "Hf#4": "1.414 0.092 -1.919", "Hf#5": "-2.308 -0.145 1.283", "Ba#6": "-1.088 2.564 -1.520"}, "largest_force_left_eV/Å": 0.007}, "electrons_in_r²SCAN": {"net_spin_μB": 0, "least_gap_within_one_spin_at_the_k_point_eV": 3.36, "energies_of_other_net_spins_above_it_unrelaxed_eV": {"2 μB": 2.73}}, "top_of_the_host's_phonon_bands_in_r²SCAN": "820 cm⁻¹, from the force constants of a perfect cell of 144 sites. Those lack the long-range field of the longest longitudinal optical waves, which may lie higher, or in a gap. Without that field a gap among the optical bands can also close, and a mode in it then isn't listed.", "local_modes": [{"r²SCAN_wavenumber_cm⁻¹": 1333, "degeneracy": 1, "lies": "62% above the host's phonon bands", "motion": "It mainly stretches O#2–C#1.", "shares_of_its_kinetic_energy": {"C#1": 0.61, "O#2": 0.35, "O#3": 0.03}, "moves_for_a_longest_of_1": {"C#1": "0.34 -0.31 -0.89", "O#2": "-0.11 0.40 0.52", "O#3": "-0.11 -0.14 0.10"}, "changes_of_bonds_with_those_moves": {"C#1–O#2": 1.58, "C#1–O#3": 0.25, "C#1–Hf#4": -0.91, "C#1–Hf#5": 0.72}, "isotopes_in_r²SCAN": [{"change": "¹³C in place of ¹²C at C#1", "wavenumber_cm⁻¹": 1302, "shift_cm⁻¹": -31.4}, {"change": "¹⁸O in place of ¹⁶O at O#2", "wavenumber_cm⁻¹": 1307, "shift_cm⁻¹": -26.0}], "by_method_cm⁻¹": {"r²SCAN": 1333, "HSE06": 1394, "PBEsol": 1314, "RPBE": 1309}, "methods'_range_as_%_of_their_mean": 6.4}, {"r²SCAN_wavenumber_cm⁻¹": 1173, "degeneracy": 1, "lies": "43% above the host's phonon bands", "motion": "It mainly stretches O#3–C#1.", "shares_of_its_kinetic_energy": {"C#1": 0.68, "O#3": 0.28, "O#2": 0.03}, "moves_for_a_longest_of_1": {"C#1": "0.45 0.89 -0.12", "O#2": "-0.04 -0.15 -0.07", "O#3": "-0.27 -0.48 0.13"}, "changes_of_bonds_with_those_moves": {"C#1–O#2": -0.55, "C#1–O#3": 1.56, "C#1–Hf#4": -0.4, "C#1–Hf#5": 0.5}, "isotopes_in_r²SCAN": [{"change": "¹³C in place of ¹²C at C#1", "wavenumber_cm⁻¹": 1142, "shift_cm⁻¹": -30.8}, {"change": "¹⁸O in place of ¹⁶O at O#3", "wavenumber_cm⁻¹": 1155, "shift_cm⁻¹": -18.4}], "by_method_cm⁻¹": {"r²SCAN": 1173, "HSE06": 1245, "PBEsol": 1167, "RPBE": 1144}, "methods'_range_as_%_of_their_mean": 8.5}, {"r²SCAN_wavenumber_cm⁻¹": 853, "degeneracy": 1, "lies": "4% above the host's phonon bands, but so near them that the longest longitudinal optical waves, which the cell lacks, may reach it", "shares_of_its_kinetic_energy": {"O#2": 0.42, "O#3": 0.4, "C#1": 0.12}, "moves_for_a_longest_of_1": {"C#1": "-0.35 -0.02 0.52", "O#2": "0.36 0.93 0.06", "O#3": "-0.03 -0.83 -0.52"}, "changes_of_bonds_with_those_moves": {"C#1–O#2": 0.15, "C#1–O#3": 0.35, "C#1–Hf#4": 0.64, "C#1–Hf#5": -0.57}, "isotopes_in_r²SCAN": [{"change": "¹³C in place of ¹²C at C#1", "wavenumber_cm⁻¹": 849, "shift_cm⁻¹": -4.4}], "by_method_cm⁻¹": {"r²SCAN": 853, "HSE06": 865, "PBEsol": 827, "RPBE": 835}, "methods'_range_as_%_of_their_mean": 4.5}], "light_atoms_in_r²SCAN": [{"atom": "C#1", "neighbours_Å": {"O#2": 1.295, "O#3": 1.331, "Hf#4": 2.386, "Hf#5": 2.645}, "principal_axes": [{"axis": "-0.38 0.24 0.89", "force_constant_eV/Å²": 52.6, "own_wavenumber_cm⁻¹": 1092, "quartiles_cm⁻¹": [550, 1330, 1330]}, {"axis": "0.45 0.89 -0.05", "force_constant_eV/Å²": 43.5, "own_wavenumber_cm⁻¹": 993, "quartiles_cm⁻¹": [440, 1170, 1170]}, {"axis": "0.81 -0.38 0.45", "force_constant_eV/Å²": 13.0, "own_wavenumber_cm⁻¹": 543, "quartiles_cm⁻¹": [470, 570, 620]}]}], "bonds_by_method_Å": {"mean from C#1 to O#2 and O#3": {"r²SCAN": 1.313, "HSE06": 1.302, "PBEsol": 1.317, "RPBE": 1.322}}, "host_crystal": {"primitive_cell_Å": ["5.1136 0.0000 -0.0068", "0.0000 5.1816 0.0000", "-0.8647 0.0000 5.2237"], "supercell_matrices": {"96 sites": [[0, 0, -2], [2, 0, 1], [-1, -2, 0]]}}, "run_times": ["r²SCAN relaxation, force constants and local modes, in VASP, in the small cell (96 atoms): 8,891 s on 16 vCPUs (AMD EPYC).", "HSE06 relaxation and displacements, in VASP, in the small cell (96 atoms): 8,728 s on 32 vCPUs (AMD EPYC).", "PBEsol relaxation and displacements, in VASP, in the small cell (96 atoms): 1,032 s on 16 vCPUs (AMD EPYC).", "RPBE relaxation and displacements, in VASP, in the small cell (96 atoms): 1,942 s on 16 vCPUs (Intel Xeon).", "r²SCAN single point at another spin, in VASP, in the small cell (96 atoms): 185 s on 32 vCPUs (AMD EPYC)."]}